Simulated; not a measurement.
{"property": "nucleation of a metal on a surface: a small cluster, flat against heaped", "metal": "Ti", "atoms": 3, "substrate": "monolayer WS₂", "series": ["Ti clusters on monolayer WS₂, by the number of atoms", "Clusters of 3 atoms on monolayer WS₂, by the metal", "Clusters of 3 Ti atoms, by the substrate"], "slab": "It's one free-standing layer. Its cell has 48 atoms.", "method": "Plane-wave PAW DFT, with a dipole correction, a 2×2 k-mesh and 0.03 eV of Gaussian smearing, from which the energies are extrapolated to none. r²SCAN+rVV10 (cutoff 450 eV) chose the structures. PBEsol (420 eV) and rev-vdW-DF2 (420 eV) relaxed those again wherever they give a value, with no wider search. Each of these has its own lattice constant. In the DFT code each final energy had a search for lower electronic states with collinear spins, which doesn't try every magnetic order. There is no spin–orbit, zero-point or thermal term, and no vibrations were calculated. The free atom is in each method's lowest state, which needn't be the real atom's.", "search": "The learned potentials PET-MAD-S v1.6.0 and PET-OMat-S v1.0.0 (with D3) and a third one relaxed 370 random, grown and altered starts, and any that split or came within 4.3 Å of its periodic image was dropped. r²SCAN+rVV10 at 450 eV on a 1×1 k-mesh shifted off Γ began to relax 11 of their low structures, and went on with 5, of which 4 had the full settings. A potential also chose some of the relaxations' steps, but every structure here ends on DFT's own forces (at most 0.06 eV/Å, or 0.08 in the other relaxed methods).", "definitions": "A cluster is heaped if an atom sits on top of others, or stands over 1.2 Å above one and clearly further from the slab, so an upright one counts. Any other is called flat, and can be tilted, puckered or even three-dimensional. Either may be a saddle. One under which a bond of the slab has parted counts apart, as reacted. Reactions, alloying and defects weren't searched for. But for their difference, the energies are of the lower of flat and heaped, and a positive binding is a gain.", "known_errors": "This method missed our own marks against measurements. In r²SCAN+rVV10, dimers' binding on metals had a median error of 47% (0.09 eV; always guessing the measured median gives 34%), too strong in 6 of 14, with the right sign in 10 of 11 changes over 0.1 eV. Lone atoms' binding, nearly all on metals, had a median error of 26% (0.53 eV; always guessing the measured median gives 15%), too strong in 21 of 26, with the right sign in 48 of 62 changes over 0.1 eV. Whether the flat cluster of six is the lower gave the observed wetting in 50 of 59 pairs, and wrongly said 'wets' in 9 and 'does not wet' in 0, while guessing that metals alone are wetted gets 50. No nitride, silica or passivated face was among these. A search of twice the effort from another seed, on 25 random pairs of this sort, ended over 0.1 eV lower for 8 of 129 structures and as much higher for 1 (by at most 1.2 eV, or 11% of that one's binding against free atoms). It found 6 forms that the first hadn't, and missed 3. With a denser mesh (and a metal one layer thicker) or a wider sheet, the binding per atom of 12 clusters of four against free atoms moved by at most 0.09 eV (2%). Heaped less flat moved by at most 0.11 eV (10% of its mean size), but for one case whose new search missed the lowest heap, by 2.0 eV.", "doubts": ["Some of these results are doubtful; see the notes after them."], "energies_eV": {"heaped less flat, for the whole cluster (positive if flat is lower)": {"r²SCAN+rVV10": 2.83, "rev-vdW-DF2": 2.95}, "binding per atom, against lone adatoms": {"r²SCAN+rVV10": 1.28}, "binding of the last atom, against a lone adatom": {"r²SCAN+rVV10": 2.71}, "energy per atom over the bulk metal": {"r²SCAN+rVV10": 1.73, "PBEsol": 1.6, "rev-vdW-DF2": 1.63}, "binding per atom, against free atoms": {"r²SCAN+rVV10": 3.14, "PBEsol": 4.22, "rev-vdW-DF2": 3.75}}, "agreement_on_the_sign": {"heaped less flat, for the whole cluster (positive if flat is lower)": "all 2 methods agree", "binding per atom, against lone adatoms": "all 3 methods agree"}, "changes_of_form": ["In PBEsol the heaped cluster reacted with the surface."], "reacted_over_the_lowest_intact_in_r²SCAN+rVV10_eV": -2.56, "structures_in_r²SCAN+rVV10": {"surface_cell_ang": [[12.68, 0.0], [6.34, 10.98]], "flat": {"shape": "planar", "raised_atoms": 0, "distances_between_neighbours_ang": [2.65, 2.65, 2.65], "each_atom's_nearest_in_the_slab_ang": ["S 2.26, S 2.26, S 2.56", "S 2.26, S 2.26, S 2.56", "S 2.26, S 2.26, S 2.56"], "heights_over_the_clean_slab's_highest_atom_but_H_ang": [1.5, 1.5, 1.5], "largest_move_of_a_slab_atom_but_H_ang": 0.21, "bader_charge_e": 2.71, "atoms'_Hirshfeld_moments_muB": [0.0, 0.0, 0.0], "moment_of_the_cell_muB": 0.0, "highest_filled_and_lowest_empty_level_on_the_mesh_from_the_vacuum_eV": [-3.99, -3.15], "binding_within_the_cluster_lifted_off_and_frozen_eV": 3.32, "binding_of_that_frozen_cluster_to_the_slab_eV": 6.11, "distance_to_its_periodic_image_ang": 10.0, "atoms_from_its_middle_ang": ["Ti -1.33 0.77 0.00", "Ti 0.00 -1.53 0.00", "Ti 1.33 0.77 0.00"], "nearest_slab_atoms_ang": ["S 0.00 1.99 -1.36", "S 1.72 -1.00 -1.36", "S -1.72 -1.00 -1.36", "S 3.13 1.81 -1.49", "S 0.00 -3.62 -1.49", "S -3.13 1.81 -1.49", "W -1.53 0.88 -3.08", "W 1.53 0.88 -3.08", "W 0.00 -1.76 -3.08"]}, "heaped": {"shape": "planar", "raised_atoms": 1, "distances_between_neighbours_ang": [2.41, 2.47, 2.77], "each_atom's_nearest_in_the_slab_ang": ["S 3.71", "S 2.28, S 2.29, S 2.35", "S 2.36"], "heights_over_the_clean_slab's_highest_atom_but_H_ang": [3.62, 1.29, 2.07], "largest_move_of_a_slab_atom_but_H_ang": 0.28, "bader_charge_e": 1.6, "atoms'_Hirshfeld_moments_muB": [1.8, 0.2, 1.8], "moment_of_the_cell_muB": 4.0, "highest_filled_and_lowest_empty_level_on_the_mesh_from_the_vacuum_eV": [-3.84, -3.26], "binding_within_the_cluster_lifted_off_and_frozen_eV": 3.48, "binding_of_that_frozen_cluster_to_the_slab_eV": 3.12, "distance_to_its_periodic_image_ang": 10.1, "atoms_from_its_middle_ang": ["Ti 0.34 -0.01 1.29", "Ti 1.16 -0.02 -1.03", "Ti -1.50 0.04 -0.26"], "nearest_slab_atoms_ang": ["S 1.27 1.89 -2.26", "S -0.58 -1.00 -2.16", "S 2.93 -1.01 -2.23", "S -1.96 1.76 -2.31", "S -3.54 -0.99 -2.35", "W -0.33 0.82 -3.85", "W 1.24 -1.82 -3.85", "W 2.83 0.84 -3.86"]}, "reacted": {"shape": "planar", "distances_between_neighbours_ang": [2.41, 2.42, 2.92], "each_atom's_nearest_in_the_slab_ang": ["S 2.36, S 2.40, S 2.49", "S 2.57, S 2.61, S 2.61, W 2.61", "S 2.36, S 2.40, S 2.49"], "heights_over_the_clean_slab's_highest_atom_but_H_ang": [1.53, 0.5, 1.53], "slab_bonds_parted": {"S–W": 3}, "largest_move_of_a_slab_atom_but_H_ang": 3.02, "bader_charge_e": 3.21, "atoms'_Hirshfeld_moments_muB": [-1.4, 0.0, 1.4], "moment_of_the_cell_muB": 0.0, "highest_filled_and_lowest_empty_level_on_the_mesh_from_the_vacuum_eV": [-4.42, -3.69], "distance_to_its_periodic_image_ang": 9.8, "atoms_from_its_middle_ang": ["Ti -1.46 -0.54 0.34", "Ti 0.00 1.08 -0.68", "Ti 1.46 -0.54 0.34"], "nearest_slab_atoms_ang": ["S 0.00 0.56 1.83", "S 1.57 -2.36 -1.23", "S -1.57 -2.36 -1.23", "S 3.16 0.42 -1.20", "S -3.16 0.41 -1.21", "S 1.55 3.10 -1.30", "S -1.55 3.10 -1.30", "W 0.00 2.30 -3.00", "W 1.55 -0.47 -2.75", "W -1.55 -0.47 -2.75"]}}, "lone_adatom": {"binding_against_the_free_atom_eV": {"r²SCAN+rVV10": 1.86}, "in_r²SCAN+rVV10": {"each_atom's_nearest_in_the_slab_ang": ["S 2.37, S 2.43, S 2.43"], "heights_over_the_clean_slab's_highest_atom_but_H_ang": [1.54], "largest_move_of_a_slab_atom_but_H_ang": 0.13, "bader_charge_e": 1.02, "atoms'_Hirshfeld_moments_muB": [2.4], "moment_of_the_cell_muB": 4.0, "highest_filled_and_lowest_empty_level_on_the_mesh_from_the_vacuum_eV": [-3.65, -3.34]}}, "free_atom's_unpaired_electrons": {"r²SCAN+rVV10": 4.0, "PBEsol": 4.0, "rev-vdW-DF2": 3.5, "HSE06+D3(BJ)": 2.0}, "bulk_metal_cohesive_energy_eV": {"r²SCAN+rVV10": 4.87, "PBEsol": 5.82, "rev-vdW-DF2": 5.38}, "clean_slab_in_r²SCAN+rVV10": {"band_edges_from_the_vacuum_on_a_3x3_mesh_through_Gamma_eV": [-5.95, -3.98]}, "other_runs": "Those of the lone adatom, the clean slab and the other references are in this pair's record of two atoms, and each smaller cluster's in its own.", "notes_on_the_results": {"doubts": ["The lone adatom is only metastable. A separate search found one that stretches or opens a bond of the surface, and is more strongly bound by 0.81 eV in r²SCAN+rVV10 (30% of its binding).", "With 2 and 3 Ti a reacted structure lies lower in r²SCAN+rVV10, so the intact ones that the energies use are only metastable."]}, "run_times": ["relaxations with a learned potential, and not DFT, 4 runs (51 atoms): 1 to 17 s each on one shared H100.", "search for a cluster's structures on the learned potential PET-MAD-S v1.6.0 (51 atoms): 169 s on 8 vCPUs (Intel Xeon).", "search for a cluster's structures on the learned potential PET-OMat-S v1.0.0 (51 atoms): 203 s on 8 vCPUs (Intel Xeon).", "r²SCAN+rVV10 points of a first look at a cluster, in the DFT code, 4 runs (51 atoms): 120 to 257 s each on 8 vCPUs (AMD EPYC, Intel Xeon).", "r²SCAN+rVV10 points of a first look at a cluster (first steps chosen on PET-MAD-S v1.6.0, corrected to them), in the DFT code, 3 runs (51 atoms): 90 to 342 s each on 8 vCPUs (AMD EPYC, Intel Xeon).", "r²SCAN+rVV10 points of a first look at a cluster (first steps chosen on PET-OMat-S v1.0.0, corrected to them), in the DFT code, 4 runs (51 atoms): 89 to 522 s each on 8 vCPUs (AMD EPYC, Intel Xeon).", "r²SCAN+rVV10 points that relax a cluster (first steps chosen on PET-MAD-S v1.6.0, corrected to them), in the DFT code, 2 runs (51 atoms): 56 to 216 s each on 8 vCPUs (AMD EPYC).", "r²SCAN+rVV10 points that relax a cluster (first steps chosen on PET-OMat-S v1.0.0, corrected to them), in the DFT code, 2 runs (51 atoms): 266 to 416 s each on 8 vCPUs (AMD EPYC, Intel Xeon).", "r²SCAN+rVV10 points that relax a cluster, in the DFT code (51 atoms): 420 s on 8 vCPUs (Intel Xeon).", "r²SCAN+rVV10 points that relax a cluster, with the search for lower states (first steps chosen on PET-MAD-S v1.6.0, corrected to them), in the DFT code, 2 runs (51 atoms): 221 to 1,465 s each on 16 vCPUs (AMD EPYC, AMD EPYC 9755).", "r²SCAN+rVV10 points that relax a cluster, with the search for lower states (first steps chosen on PET-OMat-S v1.0.0, corrected to them), in the DFT code (51 atoms): 737 s on 16 vCPUs (Intel Xeon 6975P-C).", "r²SCAN+rVV10 points that relax a cluster, with the search for lower states, in the DFT code (51 atoms): 2,686 s on 16 vCPUs (Intel Xeon).", "PBEsol points that relax a cluster, with the search for lower states (first steps chosen on PET-MAD-S v1.6.0, corrected to them), in the DFT code, 2 runs (51 atoms): 261 to 420 s each on 16 vCPUs (AMD EPYC, Intel Xeon).", "rev-vdW-DF2 points that relax a cluster, with the search for lower states (first steps chosen on PET-MAD-S v1.6.0, corrected to them), in the DFT code, 2 runs (51 atoms): 122 to 261 s each on 16 vCPUs (AMD EPYC).", "r²SCAN+rVV10 single points of a cluster lifted off its slab, with the search for lower states, in the DFT code, 2 runs (3 atoms): 543 to 720 s each on 8 vCPUs (AMD EPYC 9755, Intel Xeon).", "PBEsol points that relax a cluster, with the search for lower states, in the DFT code, 2 runs (51 atoms): 295 to 493 s each on 16 vCPUs (AMD EPYC, Intel Xeon)."]}